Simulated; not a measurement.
{"formula": "Ag3PO4", "space_group": "C2/c", "property": "Bader charges", "method": {"name": "r²SCAN, with Bader's analysis of the density", "program": "our DFT code", "known_error": "In our tests on over 100 crystals, our DFT code's and VASP's mean charges of an element differed by 0.01 e in the median, and by about 0.3 e at most, in perchlorates, where our DFT code's match a calculation with all the electrons."}, "notes": ["A Bader charge is not an oxidation state: in a salt it's usually smaller, and in an alloy it also counts how the atoms share the space.", "Our own script averages the atoms' charges, and gives any maximum of the density on a bond between two like atoms of a non-metal or metalloid to those atoms.", "The remaining notes are on the crystal's structure and ground state.", "r²SCAN puts Cu's and Ag's filled d levels too high, so such a compound's gap is typically 0.8 to 1.5 eV too narrow, and can close."], "structure": {"cell": {"a": 9.996, "b": 4.942, "c": 9.988, "beta": 116.16}, "sites": [["Ag", "4a", 0, 0, 0], ["Ag", "8f", 0.2369, 0.447, 0.0955], ["P", "4e", 0, 0.5084, 0.25], ["O", "8f", 0.084, 0.3278, 0.389], ["O", "8f", 0.1124, 0.312, 0.7224]], "relaxed_in": "r²SCAN", "starting_structure": "a guess, made by putting other elements into another crystal's structure, and relaxing or resizing it with learned potentials"}, "values": {"mean_charges_e": {"Ag": 0.66, "P": 3.84, "O": -1.46}, "mean_basin_volumes_Å3": {"Ag": 18.4, "P": 2.8, "O": 13.2}}, "ground_state": {"method": "r²SCAN", "program": "our DFT code", "energy_above_hull_meV_per_atom": 0, "magnetic_order": "none"}, "run_times": {"this_property": ["Our DFT code, r²SCAN single point with Bader charges (16 atoms, 192 k-points): 11 s on 16 vCPUs (AMD EPYC)."]}}